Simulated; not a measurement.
{"property": "local vibrational modes of a defect", "host": "3C-SiC", "formula": "SiC", "defect": "N on a site of C paired with a vacancy of C", "symbol": "N_C–v_C", "charge": "0", "space_group_of_the_host": "F-43m", "series": ["Local modes of N on a site of C paired with another defect, in 3C-SiC", "Local modes of N_C–v_C in 3C-SiC, by charge", "Local modes of N_C–v_C(0) across hosts"], "method": "Every value is calculated by DFT, and not measured, in the plane-wave PAW program VASP 6.6.1, and is in the meta-GGA r²SCAN unless it's under another method's name. The cell has 90 sites, on the lattice of r²SCAN in our DFT code, with one mean-value k-point, a cutoff of 500 eV and the PAW files C_GW_new, N_GW_new and Si. Each run began with a rough one in PBEsol. The form and spin that it starts from were the lowest at this charge in HSE06, in a search of many sites, shapes and spins in our DFT code, on an earlier build, in which this charge is stable for some Fermi levels. That leaves out states whose carrier spreads into the host's bands. Such a search misses a lower form in about 4% of cases. r²SCAN relaxed that start, and moved the light atom (N#1) by ±0.02 Å along three axes. The other force constants began as the perfect supercell's in r²SCAN, with guessed springs for new bonds. Those that a local mode needs were then calculated, by further moves along it, until at least 95% of it lay along calculated moves. That analysis is by our own code. To compare methods, the screened hybrid HSE06 and the GGAs PBEsol and RPBE were each set to relax the defect in that cell, and to move one light atom there along its stiffest axis. All keep that one lattice. Each method's own would change its values. There is no dispersion term, spin–orbit coupling, temperature or zero-point expansion of the lattice.", "lab_check": "For modes of heavier atoms, r²SCAN passed a check against 45 measured lines in semiconductors, with none in an oxide. It found no mode for one. Its harmonic values of the rest were 2.0% off on average and 9% at worst, and its changes between defects in one host were 8% off, with the right sign in 269 of the 270 that were over 3%. HSE06 was about 2% off, and PBEsol and RPBE 3 to 4% too low. Over both H and heavier atoms, 45 isotope shifts were 4.6% off. Most of the measured lines were read in abstracts, reviews and tables, and no mode in a gap of the host's bands was among them.", "known_error": "In 95 defects in oxides, nitrides and other crystals with wide gaps, a cell of about twice this size changed local modes by 0.5% on average and 2.6% at most, but for one that relaxed otherwise. A 2×2×2 k-mesh changed those of about 120 defects by 0.2% on average and 3% at most. Harder PAW files at 950 eV changed 115 defects' modes by 0.5% on average and 7% at most. Moving every atom changed three defects' by at most 0.2%. A mode near a band's edge can count as local in one cell and not in another, and one can be missed if it's weakly localised, above all in a gap, or if it lies mostly on a displaced neighbour. Under 1,000 cm⁻¹ HSE06's values, which come from its forces, are now and then rough. ", "definitions": "A local mode here lies outside the perfect crystal's phonon bands (over 1% above their top, or in a gap and 2.5% clear of them), and has at least 30% of its kinetic energy on the light atoms and their neighbours. The defect's other atoms may have modes of their own, which are given apart, and only where they were calculated and lie over 2% above the bands. The point group is that of the atoms within about 3 Å of the defect, to 0.05 Å. Modes that it makes degenerate are given as one, at their mean, since the cell's shape and its k-points can split them, and can lower the point group too. Wavenumbers are harmonic unless they're called anharmonic, and are for each element's commonest isotope. Whether a mode shows in infrared absorption or Raman scattering isn't calculated. A light atom's force constants and own wavenumbers are with every other atom held, along its three principal axes, and aren't lines of a spectrum. Its quartiles are those of the wavenumbers among which its kinetic energy along that axis is shared once all atoms move. Inside the host's bands these are rough, since they rest mostly on the perfect crystal's force constants, and are no sharp lines. A small v is a vacancy.", "structure_in_r²SCAN": {"shape": "One N lies on a 4-fold site of C, with 3 Si at 1.80 Å. A 4-fold site of C is empty, 3.25 Å from the N. Of the host's other atoms, these have drawn together: Si–Si from 3.08 to 2.37 Å.", "point_group": "Cs", "atoms_Å": {"N#1": "0.000 0.000 0.000", "Si#2": "-0.952 1.168 0.982", "Si#3": "-0.957 -0.978 -1.166", "Si#4": "1.171 -0.968 0.971", "Si#5": "1.034 1.710 -1.706"}, "largest_force_left_eV/Å": 0.006}, "electrons_in_r²SCAN": {"net_spin_μB": 1, "least_gap_within_one_spin_at_the_k_point_eV": 1.2, "energies_of_other_net_spins_above_it_unrelaxed_eV": {"3 μB": 1.4}}, "top_of_the_host's_phonon_bands_in_r²SCAN": "965 cm⁻¹, from the force constants of a perfect cell of 216 sites. Those lack the long-range field of the longest longitudinal optical waves, which may lie higher, or in a gap. Without that field a gap among the optical bands can also close, and a mode in it then isn't listed.", "local_modes": "In r²SCAN none was found about N#1, whose motion is shared among the host's own modes, or only weakly localised.", "light_atoms_in_r²SCAN": [{"atom": "N#1", "neighbours_Å": {"Si#3": 1.798, "Si#2": 1.798, "Si#4": 1.803}, "principal_axes": [{"axis": "-0.02 -0.70 -0.71", "force_constant_eV/Å²": 26.2, "own_wavenumber_cm⁻¹": 714, "quartiles_cm⁻¹": [740, 750, 780]}, {"axis": "0.85 -0.39 0.36", "force_constant_eV/Å²": 25.2, "own_wavenumber_cm⁻¹": 700, "quartiles_cm⁻¹": [710, 740, 770]}, {"axis": "-0.53 -0.60 0.60", "force_constant_eV/Å²": 10.4, "own_wavenumber_cm⁻¹": 449, "quartiles_cm⁻¹": [360, 430, 480]}]}], "own_wavenumber_of_N#1_along_its_stiffest_axis": {"by_method_cm⁻¹": {"r²SCAN": 714, "HSE06": 722, "PBEsol": 694, "RPBE": 696}, "methods'_range_as_%_of_their_mean": 4.0}, "bonds_by_method_Å": {"mean from N#1 to Si#3, Si#2 and Si#4": {"r²SCAN": 1.8, "HSE06": 1.797, "PBEsol": 1.809, "RPBE": 1.811}}, "host_crystal": {"primitive_cell_Å": ["2.1783 -2.1783 0.0000", "-2.1783 0.0000 -2.1783", "2.1783 2.1783 0.0000"], "supercell_matrices": {"90 sites": [[1, 2, 4], [-1, 3, 1], [-4, -3, -2]]}}, "run_times": ["r²SCAN relaxation, force constants and local modes, in VASP, in the small cell (89 atoms): 1,067 s on 16 vCPUs (Intel Xeon).", "HSE06 relaxation and displacements, in VASP, in the small cell (89 atoms): 690 s on 32 vCPUs (Intel Xeon).", "PBEsol relaxation and displacements, in VASP, in the small cell (89 atoms): 256 s on 16 vCPUs (Intel Xeon).", "RPBE relaxation and displacements, in VASP, in the small cell (89 atoms): 377 s on 16 vCPUs (AMD EPYC).", "r²SCAN single point at another spin, in VASP, in the small cell (89 atoms): 117 s on 16 vCPUs (Intel Xeon)."]}